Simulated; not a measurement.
{"title": "H dissolved in Ni₃Al, between its sites and at its vacancies", "series": ["H in intermetallic compounds, at vacancies", "H in intermetallic compounds, between the sites", "Light impurities in Ni₃Al, at Al vacancies", "Light impurities in Ni₃Al, at Ni vacancies", "Light impurities in Ni₃Al, between the sites"], "method": "Plane-wave PAW DFT in VASP 6.6.1, in a neutral periodic cell of the ideal crystal, of fixed size, with no spin–orbit coupling. The supercells have no spin, though PBEsol tested the guest's main structures for a moment. The learned potentials PET-MAD-S 1.6 and PET-OMat-S 1.0 proposed structures and shaped the optimiser's steps, and give none of the values. r²SCAN relaxed them with quicker settings: a coarse 2×2×2 k-mesh, a smearing of 0.2 eV, a cutoff of 400 eV, and softer PAW datasets, some with fewer semicore shells. Those also gave the guest's force constants, by central differences with the host held still. Its final energies are single points at 500 eV, with the recommended or harder datasets, on a 6×6×6 mesh in the coarse mesh's density (Harris's energy), extrapolated from a smearing of 0.1 eV to none. For those each structure was given any symmetry that it had within 0.1 Å, and stretched to those datasets' lattice, which was relaxed at 800 eV. r²SCAN+rVV10, PBEsol and RPBE gave single points at those structures on the coarse mesh, stretched to each one's own lattice (for r²SCAN+rVV10 only to first order, by the pressure), and take r²SCAN's correction for the mesh and its force constants. Each relaxed its own gases and elements.", "search": "Each potential relaxed the guest from starts all over the crystal and within 2.8 Å of each vacancy, and shook the lowest forms. Forms with a neighbour of another element in the vacancy, and the guest at that neighbour's site, were also sought. r²SCAN screened the unlike low ones by single points, and relaxed the likeliest. A lower form can be missed, and the guest meets no other defect or guest. Twenty random cases were searched again, harder and from another seed but with the same potentials. They gave no lower interstitial, and one trap that was 0.04 eV lower. ", "definitions": "A solution energy is that of putting one guest atom in the crystal, in the lowest form found, and is positive where that costs energy. It's static unless it has the zero-point energies, of the guest and the gas alone. At a vacancy the guest may take the empty site or lie beside it, and the removed atom joins its own pure element (face-centred cubic Al; face-centred cubic Ni), so those energies are lower in a crystal that is poor in that element, and the sites are not for one equilibrium. A binding energy is that gained when an interstitial guest meets a vacancy that is already there. A solubility is the guests per host atom in equilibrium with 1 bar of each named gas, for an ideal gas and guests that don't meet. Above about −2 it only says how far the guest's activity must fall for the solution to be dilute, and any compound that the guest forms with the host would cap it. Values at a temperature count the guest's own harmonic vibrations and its equivalent places, but not the host's vibrations, expansion, melting or changes of phase, which can be worth a decade or two. A relaxation volume is the defect's swelling of the crystal at a fixed shape: the rise in the cell's pressure times its volume, over the bulk modulus for an even scaling of the perfect crystal. A free crystal's can differ much where the crystal is anisotropic or its atoms shift under pressure, and a small one even in sign. The strain energy is roughly what the even swelling would release, and hasn't been taken off.", "known_errors": "We found no sound measurement for this sort of guest and host, so these values are unchecked. In tests, a still finer mesh moved solution and binding energies by up to 0.07 eV (6%) in eight cases, harder datasets at 600 eV by up to 0.04 eV (1%) in six, and a self-consistent density moved five solution energies by up to 0.03 eV (1%). Seventeen metals' vacancies were within 3% of a second program's. The fine mesh's own correction can be 0.6 eV (20 to 60%), so the other methods, which borrow it, aren't wholly independent. The cell's size wasn't tested. Relaxation volumes come from the coarse mesh, and were up to 12% off for five interstitials, and probably about 20% for copper's vacancy, though one doubtful test gave 50%.", "doubts": ["With spin, r²SCAN makes this crystal ferromagnetic. These runs leave that out.", "Some of these results are doubtful; see the notes after them."], "host": {"name": "Ni₃Al", "structure": "Cu₃Au type", "space_group": "Pm-3m (221)", "r²SCAN lattice constants, Å": [3.523, 3.523, 3.523], "r²SCAN bulk modulus, under a uniform stretch with no relaxation, GPa": 203, "supercell": "108 sites, about 11 Å or more from their images", "formation energy, eV per atom": {"r²SCAN": -0.42, "r²SCAN+rVV10": -0.41, "PBEsol": -0.45, "RPBE": -0.42}, "r²SCAN mean Bader charges, e": {"Ni": -0.68, "Al": 2.03}}, "forms": {"as an interstitial": {"solution energy, eV": {"from H₂ gas": {"static": {"r²SCAN": -0.47, "r²SCAN+rVV10": -0.51, "PBEsol": -0.69, "RPBE": -0.28}, "with zero-point energies": {"r²SCAN": -0.45, "r²SCAN+rVV10": -0.48, "PBEsol": -0.66, "RPBE": -0.26}}}, "agreement": "r²SCAN, r²SCAN+rVV10, PBEsol and RPBE put the static solution energy from H₂ gas from -0.69 to -0.28 eV, a spread of 87% of r²SCAN's value.", "log₁₀ of the solubility in this form": {"under H₂": {"100 °C": {"r²SCAN": 2.7, "r²SCAN+rVV10": 3.1, "PBEsol": 5.5, "RPBE": 0.1}, "400 °C": {"r²SCAN": -0.3, "r²SCAN+rVV10": 0.0, "PBEsol": 1.3, "RPBE": -1.7}, "800 °C": {"r²SCAN": -1.6, "r²SCAN+rVV10": -1.5, "PBEsol": -0.7, "RPBE": -2.5}}}, "r²SCAN's lowest form": {"form": "The guest lies 1.76 Å from the nearest site, which is one of Ni.", "guest's nearest atoms' distances, Å": {"Ni": [1.79, 1.79, 1.79, 1.79, 1.79, 1.79]}, "guest's Bader charge, e": -0.21, "guest's Bader volume, Å³": 2.6, "quanta of the guest's vibrations, meV": [108, 108, 108], "relaxation volume, Å³": 2.0, "strain energy of the fixed cell, eV": 0.0, "atoms around the guest (x y z from it, Å)": "Ni 0.00 0.00 -1.79; Ni 0.00 -1.79 0.00; Ni -1.79 0.00 0.00; Ni 1.79 0.00 0.00; Ni 0.00 1.79 0.00; Ni 0.00 0.00 1.79; Al -1.77 -1.77 -1.77; Al 1.77 -1.77 -1.77; Al -1.77 1.77 -1.77; Al 1.77 1.77 -1.77; Al -1.77 -1.77 1.77; Al 1.77 -1.77 1.77; Al -1.77 1.77 1.77; Al 1.77 1.77 1.77"}}, "at the Al vacancy": {"lone vacancy's formation energy, eV": {"r²SCAN": 3.87, "r²SCAN+rVV10": 3.95, "PBEsol": 4.01, "RPBE": 3.52}, "solution energy, with the making of the vacancy, eV": {"from H₂ gas": {"static": {"r²SCAN": 3.23, "r²SCAN+rVV10": 3.27, "PBEsol": 2.99, "RPBE": 3.0}, "with zero-point energies": {"r²SCAN": 3.25, "r²SCAN+rVV10": 3.29, "PBEsol": 3.02, "RPBE": 3.02}}}, "binding energy, eV": {"static": {"r²SCAN": 0.16, "r²SCAN+rVV10": 0.18, "PBEsol": 0.33, "RPBE": 0.24}, "with zero-point energies": {"r²SCAN": 0.17, "r²SCAN+rVV10": 0.18, "PBEsol": 0.34, "RPBE": 0.25}}, "agreement": "r²SCAN, r²SCAN+rVV10, PBEsol and RPBE put the static binding energy from 0.16 to 0.33 eV, a spread of 106% of r²SCAN's value.", "log₁₀ of the vacancies per host atom that would trap half of the guests": {"100 °C": {"r²SCAN": -4.2, "r²SCAN+rVV10": -4.4, "PBEsol": -6.5, "RPBE": -5.3}, "400 °C": {"r²SCAN": -3.2, "r²SCAN+rVV10": -3.3, "PBEsol": -4.5, "RPBE": -3.9}, "800 °C": {"r²SCAN": -2.8, "r²SCAN+rVV10": -2.9, "PBEsol": -3.6, "RPBE": -3.2}}, "in r²SCAN": {"form": "The guest lies 1.7 Å from the nearest site, which is one of Ni. Site with no atom of its own within 0.7 Å: Ni (1.7 Å from the guest). An atom of Ni (3.0 Å from the guest) stands on a site of Al.", "guest's nearest atoms' distances, Å": {"Ni": [1.75, 1.75, 1.79, 1.79, 1.84]}, "guest's Bader charge, e": -0.21, "guest's Bader volume, Å³": 3.4, "quanta of the guest's vibrations, meV": [83, 116, 117], "relaxation volume, Å³": -2.7, "strain energy of the fixed cell, eV": 0.0, "atoms around the guest (x y z from it, Å)": "Ni 1.75 -0.02 0.07; Ni -0.02 1.75 0.07; Ni -0.04 -1.79 0.05; Ni -1.79 -0.04 0.05; Ni -0.02 -0.02 1.84; Al 1.71 1.71 -1.71; Al 1.72 -1.75 -1.70; Al -1.75 1.72 -1.70; Ni -1.76 -1.76 -1.71; Al 1.75 1.75 1.84; Al 1.75 -1.79 1.83; Al -1.79 1.75 1.83; Al -1.79 -1.79 1.84"}}, "at the Ni vacancy": {"lone vacancy's formation energy, eV": {"r²SCAN": 1.69, "r²SCAN+rVV10": 1.77, "PBEsol": 1.75, "RPBE": 1.5}, "solution energy, with the making of the vacancy, eV": {"from H₂ gas": {"static": {"r²SCAN": 0.94, "r²SCAN+rVV10": 0.98, "PBEsol": 0.82, "RPBE": 1.01}, "with zero-point energies": {"r²SCAN": 0.97, "r²SCAN+rVV10": 1.0, "PBEsol": 0.85, "RPBE": 1.03}}}, "binding energy, eV": {"static": {"r²SCAN": 0.28, "r²SCAN+rVV10": 0.29, "PBEsol": 0.24, "RPBE": 0.21}, "with zero-point energies": {"r²SCAN": 0.28, "r²SCAN+rVV10": 0.29, "PBEsol": 0.24, "RPBE": 0.21}}, "agreement": "r²SCAN, r²SCAN+rVV10, PBEsol and RPBE put the static binding energy from 0.21 to 0.29 eV, a spread of 29% of r²SCAN's value.", "log₁₀ of the vacancies per host atom that would trap half of the guests": {"100 °C": {"r²SCAN": -4.7, "r²SCAN+rVV10": -4.8, "PBEsol": -4.2, "RPBE": -3.8}, "400 °C": {"r²SCAN": -3.0, "r²SCAN+rVV10": -3.1, "PBEsol": -2.7, "RPBE": -2.5}, "800 °C": {"r²SCAN": -2.3, "r²SCAN+rVV10": -2.3, "PBEsol": -2.1, "RPBE": -1.9}}, "in r²SCAN": {"form": "The guest lies 1.68 Å from the nearest site, which is one of Ni. Site with no atom of its own within 0.7 Å: Ni (1.7 Å from the guest).", "guest's nearest atoms' distances, Å": {"Ni": [1.77, 1.77, 1.77, 1.77, 1.86]}, "guest's Bader charge, e": -0.21, "guest's Bader volume, Å³": 3.4, "quanta of the guest's vibrations, meV": [82, 117, 117], "relaxation volume, Å³": -1.2, "strain energy of the fixed cell, eV": 0.0, "atoms around the guest (x y z from it, Å)": "Ni 0.00 -1.77 0.08; Ni -1.77 0.00 0.08; Ni 1.77 0.00 0.08; Ni 0.00 1.77 0.08; Ni 0.00 0.00 1.86; Al -1.73 -1.73 -1.69; Al 1.73 -1.73 -1.69; Al -1.73 1.73 -1.69; Al 1.73 1.73 -1.69; Al -1.77 -1.77 1.85; Al 1.77 -1.77 1.85; Al -1.77 1.77 1.85; Al 1.77 1.77 1.85"}}}, "notes_on_the_results": {"doubts": ["With spin, PBEsol puts the guest at the Al vacancy 0.03 eV lower, with moments of up to 0.63 μB. That isn't counted, and the other functionals might gain more."]}, "run_times": ["a perfect crystal, relaxed in r²SCAN in VASP, 4 runs (1 to 4 atoms): 50 to 210 s each on 32 vCPUs (AMD EPYC, Intel Xeon).", "a perfect crystal, relaxed in PBEsol in VASP, 3 runs (1 to 4 atoms): 27 to 46 s each on 32 vCPUs (AMD EPYC, Intel Xeon).", "a perfect crystal, relaxed in RPBE in VASP, 3 runs (1 to 4 atoms): 27 to 111 s each on 32 vCPUs (AMD EPYC, Intel Xeon).", "a perfect crystal, relaxed in r²SCAN+rVV10 in VASP, 3 runs (1 to 4 atoms): 52 to 128 s each on 32 vCPUs (AMD EPYC, Intel Xeon).", "a reference gas, relaxed in r²SCAN in VASP, with its vibrations (2 atoms): 197 s on 16 vCPUs (AMD EPYC).", "a reference gas, relaxed in PBEsol in VASP, with its vibrations (2 atoms): 195 s on 16 vCPUs (AMD EPYC).", "a reference gas, relaxed in RPBE in VASP, with its vibrations (2 atoms): 90 s on 16 vCPUs (AMD EPYC).", "a reference gas, relaxed in r²SCAN+rVV10 in VASP, with its vibrations (2 atoms): 550 s on 16 vCPUs (AMD EPYC).", "single points in r²SCAN and r²SCAN+rVV10 in VASP, with Bader charges by critic2, and r²SCAN's levels on the fine mesh, 7 runs (107 to 109 atoms): 1,614 to 6,941 s each on 32 vCPUs (AMD EPYC, Intel Xeon).", "a PBEsol single point in VASP, on the coarse mesh, 7 runs (107 to 109 atoms): 459 to 880 s each on 16 vCPUs (AMD EPYC, Intel Xeon).", "a RPBE single point in VASP, on the coarse mesh, 7 runs (107 to 109 atoms): 549 to 1,108 s each on 16 vCPUs (AMD EPYC, Intel Xeon).", "a search for forms and paths with the learned potential PET-MAD-S 1.6, which only proposes structures (109 atoms): 926 s on 8 vCPUs (Intel Xeon).", "a search for forms and paths with the learned potential PET-OMat-S 1.0, which only proposes structures (109 atoms): 551 s on 8 vCPUs (AMD EPYC).", "the choice of the next runs, with any further paths from the learned potential PET-MAD-S 1.6, 4 runs: 2 to 4 s each on 4 vCPUs (AMD EPYC, Intel Xeon).", "a r²SCAN single point in VASP, to screen a proposed structure, 17 runs (107 to 109 atoms): 678 to 1,925 s each on 16 vCPUs (AMD EPYC, Intel Xeon).", "a r²SCAN relaxation in VASP, with the guest's force constants, 6 runs (108 to 109 atoms): 1,006 to 2,648 s each on 32 vCPUs (AMD EPYC, Intel Xeon).", "a r²SCAN search for a saddle in VASP, with the guest's force constants and a descent to its ends, 2 runs (109 atoms): 4,130 to 5,296 s each on 32 vCPUs (AMD EPYC).", "PBEsol single points in VASP, with and without spin, 4 runs (108 to 109 atoms): 1,592 to 2,819 s each on 16 vCPUs (AMD EPYC, Intel Xeon).", "a search for single sites' forms with the learned potential PET-MAD-S 1.6, which only proposes structures, 2 runs (107 atoms): 252 to 267 s each on 4 vCPUs (AMD EPYC).", "a search for single sites' forms with the learned potential PET-OMat-S 1.0, which only proposes structures, 2 runs (107 atoms): 87 to 129 s each on 4 vCPUs (AMD EPYC).", "a r²SCAN relaxation in VASP, 3 runs (107 atoms): 808 to 8,146 s each on 32 vCPUs (AMD EPYC, Intel Xeon).", "a search for the guest's forms at a vacancy with the learned potential PET-MAD-S 1.6, which only proposes structures, 4 runs (108 atoms): 136 to 211 s each on 8 vCPUs (AMD EPYC, Intel Xeon).", "a search for the guest's forms at a vacancy with the learned potential PET-OMat-S 1.0, which only proposes structures, 2 runs (108 atoms): 77 to 102 s each on 8 vCPUs (AMD EPYC, Intel Xeon)."]}